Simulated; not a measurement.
{"formula": "Y2CrIr3", "space_group": "R-3m", "property": "magnetic ground state among collinear orders", "method": {"name": "r²SCAN", "program": "dft", "known_error": "On metals of V to Ni other than oxides and halides in our tests, it told rightly whether a magnet has a net moment or is an antiferromagnet in 82 of 96, made strong magnets' net moments 14% too large on average, and gave moments to 13 of 22 that have no magnetic order. Its competing phases and elements may have used one too. Put on one zero, their energies agreed within 0.13 meV per atom in nine of ten, but about one magnetic run in fifty ended in another state."}, "notes": ["The moments are spins alone, and a site's is that within a sphere whose radius is about 0.4 of its atom's shortest bond.", "The values with spin–orbit coupling rest on a further run, with no atom moved and the spins started along c. All the others leave it out.", "Plain r²SCAN's moments in the antiferromagnetic metals that we tested were about right where the measured ones are large, but 1 to 2 μB too high where those are about 2 μB or less. Plain r²SCAN also gives moments, small or large, to many metals that have no magnetic order."], "caution": "Some of these results are doubtful; see the notes after them.", "values": {"magnetic_order": "antiferromagnetic", "kind_of_order_is_decided_in_this_method": true, "net_moment_μB_per_formula_unit": 0.0, "site_moments_μB": {"Y": [0.03, -0.03], "Cr": [2.45, -2.45]}, "with_spin_orbit": {"sizes_of_spin_moments_μB": {"Cr": 2.46}}, "without_it_on_the_same_k_points": {"sizes_of_spin_moments_μB": {"Cr": 2.45}}, "list_of_orders": [{"order": "the ground state's order (spins opposed in all of the Cr–Cr pairs at 5.19 Å)", "energy_meV_per_magnetic_atom": -19.6}, {"order": "spins opposed in 2/3 of the Cr–Cr pairs at 5.19 Å", "energy_meV_per_magnetic_atom": -8.8}, {"order": "parallel spins", "energy_meV_per_magnetic_atom": 0}, {"order": "spins opposed in 1/3 of the Cr–Cr pairs at 5.19 Å", "energy_meV_per_magnetic_atom": 22}]}, "structure": {"cell": {"a": 5.49, "c": 12.206}, "sites": [["Y", "6c", 0, 0, 0.3737], ["Cr", "3a", 0, 0, 0], ["Ir", "9d", 0.5, 0, 0.5]], "relaxed_in": "r²SCAN", "starting_structure": "a guess, made by putting other elements into another crystal's structure, and relaxing or resizing it with learned potentials"}, "ground_state": {"method": "r²SCAN", "program": "dft", "energy_above_hull_meV_per_atom": 0}, "notes_on_the_results": {"notes": ["By their coarse meshes of k-points, the list's energies can be several meV off.", "Spins are opposed in all of the Cr–Cr pairs at 5.16 Å and in none at 5.49 Å. The spins form alternating (001) layers, 4.1 Å apart.", "This is the lowest state found from five collinear starts. The list's distances and energies, per Cr, are from rougher runs with fewer k-points, on the structure relaxed from parallel spins. With the two compared states relaxed and with the full k-points, this state lies 25 meV per Cr below parallel spins. The list leaves out the state without moments, which lies at +417."]}}